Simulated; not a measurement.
{"formula": "SrBiO(AsO4)", "space_group": "P-1", "property": "phonon spectrum", "method": {"name": "harmonic phonons by finite displacements in r²SCAN", "program": "The DFT code for the forces and phonopy 4.13 for the interpolation, with our own scripts for the force constants and sums", "known_error": "In our tests of r²SCAN on insulators without moments, the highest optical frequency at Γ, without any longitudinal shift, was typically 1.3% from the measured one (91 crystals) and the entropy at 298 K 1.2% (62), with nine in ten within about 6 and 4%, but one soft polar mode was 30% too low."}, "notes": ["The force constants are from frozen waves at 8 distinct wavevectors, on a superlattice that is at least 11 Å across.", "The LO–TO splitting is from Born charges and ε∞ found by perturbation theory with r²SCAN.", "The optical frequencies at Γ are without the shift of the longitudinal modes.", "The sums over the modes are given whether or not the crystal survives to each temperature, and leave out anharmonicity and thermal expansion.", "An instability between the calculated wavevectors could be missed, as could a weak one to a uniform strain.", "The Debye temperature is that of a Debye spectrum with the same mean frequency, and can lie far from the usual one, which rests on the sound waves.", "Wavevectors q are in the reciprocal axes of the conventional cell.", "The vibrations are calculated without spin–orbit coupling, which can shift them with such heavy atoms.", "The remaining notes are on the crystal's structure and ground state.", "With spin–orbit coupling a gap in r²SCAN is usually too narrow, so it needn't be nearer the real one than the gap without."], "caution": "Some of these results are doubtful; see the notes after them.", "structure": {"cell": {"a": 5.859, "b": 7.063, "c": 7.11, "alpha": 105.67, "beta": 110.55, "gamma": 100.45}, "sites": [["Sr", "2i", 0.1816, 0.115, 0.3287], ["Bi", "2i", 0.4087, 0.7448, 0.9646], ["As", "2i", 0.1802, 0.656, 0.3672], ["O", "2i", 0.0433, 0.226, 0.6315], ["O", "2i", 0.0533, 0.4061, 0.2003], ["O", "2i", 0.2602, 0.9941, 0.969], ["O", "2i", 0.3716, 0.6666, 0.6154], ["O", "2i", 0.3885, 0.8006, 0.3034]], "relaxed_in": "r²SCAN", "starting_structure": "a guess, made by putting other elements into another crystal's structure, and relaxing or resizing it with learned potentials"}, "values": {"has_imaginary_modes": false, "highest_frequency_cm-1": 875, "optical_frequencies_at_gamma_cm-1": [72, 79, 85, 90, 103, 103, 113, 124, 130, 136, 136, 144, 163, 166, 176, 180, 181, 199, 202, 214, 222, 268, 277, 314, 314, 344, 355, 382, 391, 398, 402, 422, 426, 432, 462, 518, 555, 728, 729, 800, 816, 818, 820, 839, 848], "highest_longitudinal_frequency_at_gamma_cm-1": 875, "frequencies_at_zone_boundary_cm-1": {"q = (0, 1/2, 1/2)": [31, 63, 73, 77, 79, 85, 88, 101, 106, 113, 121, 139, 142, 157, 159, 166, 167, 172, 187, 188, 188, 206, 233, 249, 259, 297, 309, 325, 343, 356, 374, 390, 397, 415, 416, 435, 449, 461, 542, 553, 762, 781, 787, 814, 825, 829, 851, 854], "q = (0, 1/2, 0)": [32, 52, 65, 67, 70, 87, 87, 104, 112, 113, 131, 132, 142, 150, 155, 156, 163, 175, 184, 184, 194, 199, 206, 226, 269, 278, 322, 327, 347, 356, 367, 394, 404, 406, 422, 434, 450, 457, 552, 580, 727, 731, 798, 818, 821, 833, 839, 875], "q = (1/2, 0, 0)": [40, 57, 64, 64, 71, 80, 88, 92, 101, 106, 115, 128, 144, 145, 156, 163, 171, 178, 185, 196, 196, 203, 210, 222, 264, 289, 321, 324, 361, 362, 378, 390, 405, 410, 416, 432, 472, 473, 529, 545, 728, 733, 802, 816, 825, 828, 857, 859], "q = (0, 0, 1/2)": [44, 47, 62, 72, 80, 90, 91, 92, 103, 105, 117, 134, 142, 143, 156, 166, 177, 177, 181, 190, 198, 200, 245, 247, 257, 299, 312, 322, 350, 370, 375, 378, 395, 413, 428, 429, 459, 462, 520, 555, 764, 776, 784, 812, 825, 837, 854, 858], "q = (1/2, 1/2, 0)": [52, 58, 67, 76, 78, 88, 91, 97, 108, 111, 117, 129, 144, 144, 157, 158, 172, 178, 185, 186, 205, 210, 214, 233, 263, 289, 313, 318, 336, 348, 368, 390, 398, 416, 434, 448, 454, 458, 538, 545, 730, 731, 806, 816, 822, 823, 845, 868], "q = (1/2, 0, 1/2)": [53, 56, 63, 74, 78, 79, 86, 103, 108, 113, 124, 124, 130, 149, 163, 167, 172, 174, 187, 196, 201, 214, 232, 249, 262, 304, 304, 318, 350, 362, 377, 391, 402, 419, 433, 444, 452, 461, 528, 541, 767, 790, 802, 802, 812, 825, 848, 853], "q = (1/2, 1/2, 1/2)": [57, 66, 69, 76, 82, 92, 99, 101, 103, 113, 126, 134, 144, 146, 154, 162, 165, 180, 192, 194, 195, 214, 247, 252, 264, 296, 309, 316, 341, 362, 374, 380, 398, 413, 430, 434, 462, 469, 536, 544, 772, 784, 790, 812, 815, 823, 840, 862]}, "dispersion_cm-1": {"(ζ, 0, 0)": {"ζ = 0": [0, 0, 0, 72, 79, 87, 90, 103, 105, 116, 124, 130, 136, 136, 144, 163, 176, 178, 181, 186, 202, 213, 218, 222, 268, 277, 314, 327, 344, 355, 383, 393, 398, 422, 424, 433, 462, 488, 520, 555, 728, 730, 800, 817, 820, 837, 848, 866], "ζ = 1/4*": [15, 33, 52, 70, 80, 85, 86, 96, 101, 112, 123, 125, 133, 146, 151, 167, 171, 177, 187, 192, 198, 205, 211, 227, 264, 285, 315, 328, 350, 358, 382, 391, 399, 410, 427, 441, 454, 488, 523, 551, 728, 732, 801, 817, 822, 833, 852, 864], "ζ = 1/2": [40, 57, 64, 64, 71, 80, 88, 92, 101, 106, 115, 128, 144, 145, 156, 163, 171, 178, 185, 196, 196, 203, 210, 222, 264, 289, 321, 324, 361, 362, 378, 390, 405, 410, 416, 432, 472, 473, 529, 545, 728, 733, 802, 816, 825, 828, 857, 859]}, "(0, ζ, 0)": {"ζ = 0": [0, 0, 0, 72, 79, 88, 90, 103, 103, 115, 124, 130, 136, 140, 146, 163, 173, 176, 181, 198, 202, 209, 214, 222, 268, 277, 314, 328, 344, 358, 390, 391, 398, 417, 422, 428, 433, 462, 555, 584, 728, 730, 800, 818, 820, 826, 848, 872], "ζ = 1/4*": [19, 32, 46, 71, 78, 82, 89, 104, 107, 113, 129, 132, 139, 143, 150, 163, 169, 178, 182, 190, 193, 205, 210, 229, 268, 278, 317, 329, 345, 358, 377, 395, 397, 414, 420, 434, 439, 461, 554, 582, 728, 731, 799, 818, 820, 829, 844, 874], "ζ = 1/2": [32, 52, 65, 67, 70, 87, 87, 104, 112, 113, 131, 132, 142, 150, 155, 156, 163, 175, 184, 184, 194, 199, 206, 226, 269, 278, 322, 327, 347, 356, 367, 394, 404, 406, 422, 434, 450, 457, 552, 580, 727, 731, 798, 818, 821, 833, 839, 875]}, "(0, 0, ζ)": {"ζ = 0": [0, 0, 0, 72, 79, 85, 90, 103, 103, 113, 124, 130, 136, 141, 160, 163, 168, 176, 181, 188, 202, 202, 222, 233, 268, 298, 314, 314, 344, 374, 383, 392, 398, 422, 422, 433, 445, 462, 523, 555, 728, 770, 800, 817, 820, 836, 848, 868], "ζ = 1/4*": [24, 36, 50, 68, 82, 86, 91, 100, 102, 110, 121, 128, 136, 146, 157, 165, 174, 178, 180, 191, 199, 202, 232, 242, 260, 299, 312, 317, 347, 374, 378, 385, 395, 416, 426, 431, 451, 464, 522, 555, 743, 773, 794, 815, 822, 837, 849, 866], "ζ = 1/2": [44, 47, 62, 72, 80, 90, 91, 92, 103, 105, 117, 134, 142, 143, 156, 166, 177, 177, 181, 190, 198, 200, 245, 247, 257, 299, 312, 322, 350, 370, 375, 378, 395, 413, 428, 429, 459, 462, 520, 555, 764, 776, 784, 812, 825, 837, 854, 858]}}, "density_of_states": {"bin_width_cm-1": 50, "percent_of_modes": [2, 14, 13, 15, 6, 4, 6, 8, 8, 3, 3, 1, 0, 0, 2, 4, 9, 2]}, "mean_frequency_cm-1": 335, "mean_frequency_by_element_cm-1": {"Sr": 135, "Bi": 110, "As": 326, "O": 421}, "debye_temperature_of_the_mean_frequency_K": 642, "widest_gap_cm-1": 144, "branch_groups": [{"branches": 25, "range_cm-1": [0, 269], "kinetic_energy_percent": {"O": 39, "Sr": 24, "Bi": 23, "As": 14}}, {"branches": 13, "range_cm-1": [277, 488], "kinetic_energy_percent": {"O": 88, "As": 10}}, {"branches": 2, "range_cm-1": [518, 583], "kinetic_energy_percent": {"O": 95}}, {"branches": 8, "range_cm-1": [727, 875], "kinetic_energy_percent": {"O": 85, "As": 15}}], "zero_point_energy_meV_per_atom": 62.2, "vibrational_free_energy_meV_per_atom": {"50 K": 62, "100 K": 59, "200 K": 46, "298 K": 25, "600 K": -76, "1000 K": -265}, "vibrational_entropy_J_per_K_mol_atoms": {"50 K": 2.6, "100 K": 7.7, "200 K": 16.9, "298 K": 24.0, "600 K": 39.1, "1000 K": 51.2}, "isochoric_heat_capacity_J_per_K_mol_atoms": {"50 K": 4.8, "100 K": 10.2, "200 K": 16.3, "298 K": 19.5, "600 K": 23.1, "1000 K": 24.2}, "isochoric_specific_heat_at_298_K_J_per_g_K": 0.345, "mean_on_site_force_constant_N_per_m": {"Sr": 110, "Bi": 232, "As": 781, "O": 222}, "rms_displacement_along_one_axis_at_298_K_Å": null, "rms_displacement_along_one_axis_at_0_K_Å": null, "rms_displacement_by_axis_at_298_K_Å": null}, "ground_state": {"method": "r²SCAN", "program": "dft", "energy_above_hull_meV_per_atom": 0, "magnetic_order": "none"}, "notes_on_the_results": {"notes": ["No mode is imaginary at the wavevectors that were calculated. Between them the interpolation dips to 7i cm⁻¹ in a few modes, which is probably its own error. Calculated directly at q = (1/8, 0, 0), where it gave 7i, the lowest mode is 12 cm⁻¹.", "The zone's boundary is listed only where a wave doubles the cell. The softest mode there has 55% of its kinetic energy on Bi, 16% on O, 15% on As and 15% on Sr.", "The displacements are unsettled and may be far off, and the sums at 50 to 200 K are less sure than the rest, since they rest on the longest waves, which the interpolation makes too soft.", "The dispersion's lines are in the reciprocal axes of the conventional cell, and run from Γ up to the wave that doubles the primitive cell. A point with * is interpolated, which is least sure for the lowest branches, and can make a real mode imaginary. At ζ = 0 the longitudinal modes have their shift for that direction. Here the interpolation may well make the lowest modes too soft.", "The remaining notes are on the crystal's structure and ground state.", "Without spin–orbit coupling, a wide gap in r²SCAN of an oxide of Bi is typically within about 10% of the measured edge of absorption."]}, "run_times": {"this_property": ["r²SCAN single point, 49 runs (16 atoms, 4×4×4 k-mesh): 22 to 28 s each on 4 vCPUs (AMD EPYC), summing to 21 min.", "r²SCAN single point, 193 runs: from 11 s (16 atoms, 96 k-points) to 2.8 min (128 atoms, 12 k-points) on 16 vCPUs (AMD EPYC), summing to 1.8 h.", "r²SCAN DFPT permittivity and Born charges with their ground state (16 atoms, 36 k-points, further k-points of its own for the field's response): 22 s on 16 vCPUs (AMD EPYC).", "phonopy, phonon spectrum and thermal properties from given force constants (16 atoms): 8 s on 4 vCPUs (AMD EPYC).", "phonopy, phonon density of states from given force constants (16 atoms): 5 s on 4 vCPUs (AMD EPYC).", "phonopy, phonon dispersion from given force constants (16 atoms): 2 s on 4 vCPUs (AMD EPYC).", "Together these used 30 vCPU-hours."]}}